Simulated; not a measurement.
{"series": "The cleavage of hcp Ru on (0 0 0 1), with guests on Ru sites, 1 in 1 cell", "what_changes": "the guest", "about": "These values are gathered from the members' own records, and the series may have further members that aren't given here. A pair of members is compared in the methods that have both. The methods disagree on it if two put it in opposite orders, each by more than any stated margin, and it's otherwise too close to tell if one is within that margin. Signs are counted likewise. A percentage is null where the mean size is within the margin. Agreement between methods doesn't show that they're right.", "quantities": [{"quantity": "the change in the relaxed work of separation, in eV for each guest", "methods_and_checks": ["The work of separation is the energy to part the crystal at a cut, per unit area, and so is the sum of the two new faces' energies. The rigid one moves the two sides apart with no atom relaxed, and the traction is its slope with the opening. The relaxed work's change for each guest is the guest's energy on the new face less that in the crystal, which is the segregation energy in Rice and Wang's theory of embrittlement. A negative one weakens the crystal. The number of guests is fixed, as in a fast fracture, and every cell is neutral. r²SCAN relaxed a member in VASP 6.6.1 (a patched build), and any other functional is a single point on its structures, strained to its own lattice but for HSE06 and r²SCAN+rVV10. On the cases calculated so far, the main method missed its check against published measurements, most of them taken from abstracts or at second hand: against solutes' measured enthalpies of segregation to elements' surfaces, the sign was right in 63 of 69. The size was off by 85% (0.33 eV) at the median of 30, and typically 1.7 times the measured one, and the order was right in 87% of the pairs whose measurements differ by over 30%."], "members": [{"member": "Al", "r2SCAN": -0.22, "PBEsol": -0.32, "RPBE": -0.17, "r2SCAN+rVV10": -0.29}, {"member": "Co", "r2SCAN": -0.34, "PBEsol": -0.21, "RPBE": -0.24, "r2SCAN+rVV10": -0.37}, {"member": "Cu", "r2SCAN": -0.7, "PBEsol": -0.75, "RPBE": -0.72, "r2SCAN+rVV10": -0.75}, {"member": "Ta", "note": "From either of two starts, a single point for r²SCAN's value kept under half the moments of the state that it repeats, so it may be another magnetic state's. From either of two starts, a single point for PBEsol's value kept under half the moments of the state that it repeats, so it may be another magnetic state's. From either of two starts, a single point for RPBE's value kept under half the moments of the state that it repeats, so it may be another magnetic state's. From either of two starts, a single point for r²SCAN+rVV10's value kept under half the moments of the state that it repeats, so it may be another magnetic state's.", "r2SCAN": 0.05, "PBEsol": -0.01, "RPBE": 0.08, "r2SCAN+rVV10": 0.02}], "agreement": {"margin": 0.03, "all methods": {"on_each_member's_sign": {"agree": 3, "disagree": 0, "too_close_to_tell": 1}, "on_each_pair's_order": {"agree": 5, "disagree": 1}}, "PBEsol against r2SCAN": {"on_each_member's_sign": {"agree": 3, "disagree": 0, "too_close_to_tell": 1}, "on_each_pair's_order": {"agree": 5, "disagree": 1}, "mean_difference": -0.02, "mean_absolute_difference_as_percent_of_the_mean_size": 26.0, "mean_absolute_difference_in_changes_between_members_as_percent_of_their_mean_size": 29.5}, "RPBE against r2SCAN": {"on_each_member's_sign": {"agree": 4, "disagree": 0}, "on_each_pair's_order": {"agree": 6, "disagree": 0}, "mean_difference": 0.04, "mean_absolute_difference_as_percent_of_the_mean_size": 15.3, "mean_absolute_difference_in_changes_between_members_as_percent_of_their_mean_size": 16.0}, "r2SCAN+rVV10 against r2SCAN": {"on_each_member's_sign": {"agree": 3, "disagree": 0, "too_close_to_tell": 1}, "on_each_pair's_order": {"agree": 6, "disagree": 0}, "mean_difference": -0.045, "mean_absolute_difference_as_percent_of_the_mean_size": 13.7, "mean_absolute_difference_in_changes_between_members_as_percent_of_their_mean_size": 5.9}}}, {"quantity": "the change in the peak of the rigid traction, in per cent", "methods_and_checks": ["The work of separation is the energy to part the crystal at a cut, per unit area, and so is the sum of the two new faces' energies. The rigid one moves the two sides apart with no atom relaxed, and the traction is its slope with the opening. The relaxed work's change for each guest is the guest's energy on the new face less that in the crystal, which is the segregation energy in Rice and Wang's theory of embrittlement. A negative one weakens the crystal. The number of guests is fixed, as in a fast fracture, and every cell is neutral. r²SCAN relaxed a member in VASP 6.6.1 (a patched build), and any other functional is a single point on its structures, strained to its own lattice but for HSE06 and r²SCAN+rVV10. On the cases calculated so far, the main method missed its check against published measurements, most of them taken from abstracts or at second hand: against solutes' measured enthalpies of segregation to elements' surfaces, the sign was right in 63 of 69. The size was off by 85% (0.33 eV) at the median of 30, and typically 1.7 times the measured one, and the order was right in 87% of the pairs whose measurements differ by over 30%."], "members": [{"member": "Al", "r2SCAN": -0.5, "PBEsol": -7.7, "RPBE": -1.7, "r2SCAN+rVV10": -3.1}, {"member": "Co", "r2SCAN": -15.6, "PBEsol": -11.5, "RPBE": -15.1, "r2SCAN+rVV10": -15.4}, {"member": "Cu", "r2SCAN": -31.9, "PBEsol": -31.3, "RPBE": -36.8, "r2SCAN+rVV10": -30.8}, {"member": "Ta", "note": "From either of two starts, a single point for r²SCAN's value kept under half the moments of the state that it repeats, so it may be another magnetic state's. From either of two starts, a single point for PBEsol's value kept under half the moments of the state that it repeats, so it may be another magnetic state's. From either of two starts, a single point for RPBE's value kept under half the moments of the state that it repeats, so it may be another magnetic state's. From either of two starts, a single point for r²SCAN+rVV10's value kept under half the moments of the state that it repeats, so it may be another magnetic state's.", "r2SCAN": 0.5, "PBEsol": -2.8, "RPBE": 0.9, "r2SCAN+rVV10": -0.2}], "agreement": {"margin": 1.0, "all methods": {"on_each_member's_sign": {"agree": 2, "disagree": 0, "too_close_to_tell": 2}, "on_each_pair's_order": {"agree": 5, "disagree": 0, "too_close_to_tell": 1}}, "PBEsol against r2SCAN": {"on_each_member's_sign": {"agree": 2, "disagree": 0, "too_close_to_tell": 2}, "on_each_pair's_order": {"agree": 5, "disagree": 0, "too_close_to_tell": 1}, "mean_difference": -1.45, "mean_absolute_difference_as_percent_of_the_mean_size": 31.3, "mean_absolute_difference_in_changes_between_members_as_percent_of_their_mean_size": 33.7}, "RPBE against r2SCAN": {"on_each_member's_sign": {"agree": 2, "disagree": 0, "too_close_to_tell": 2}, "on_each_pair's_order": {"agree": 5, "disagree": 0, "too_close_to_tell": 1}, "mean_difference": -1.3, "mean_absolute_difference_as_percent_of_the_mean_size": 14.4, "mean_absolute_difference_in_changes_between_members_as_percent_of_their_mean_size": 15.9}, "r2SCAN+rVV10 against r2SCAN": {"on_each_member's_sign": {"agree": 2, "disagree": 0, "too_close_to_tell": 2}, "on_each_pair's_order": {"agree": 5, "disagree": 0, "too_close_to_tell": 1}, "mean_difference": -0.5, "mean_absolute_difference_as_percent_of_the_mean_size": 9.5, "mean_absolute_difference_in_changes_between_members_as_percent_of_their_mean_size": 10.7}}}]}